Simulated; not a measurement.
{"formula": "Ti2AgGa3", "space_group": "Imm2", "property": "Bader charges", "method": {"name": "r²SCAN, with Bader's analysis of the density", "program": "our DFT code", "known_error": "In our tests on over 100 crystals, our DFT code's and VASP's mean charges of an element differed by 0.01 e in the median, and by about 0.3 e at most, in perchlorates, where our DFT code's match a calculation with all the electrons."}, "notes": ["Sites are numbered by element in the order of the structure's list, and are given only where an element's atoms differ by 0.05 e or more.", "A Bader charge is not an oxidation state: in a salt it's usually smaller, and in an alloy it also counts how the atoms share the space.", "Our own script averages the atoms' charges, and gives any maximum of the density on a bond between two like atoms of a non-metal or metalloid to those atoms.", "Electrons between the atoms, as in an electride, count as an atom's unless the density has a maximum there."], "values": {"mean_charges_e": {"Ti": 1.16, "Ag": -0.88, "Ga": -0.48}, "charges_of_unlike_sites_e": {"Ga1": -0.49, "Ga2": -0.52, "Ga3": -0.43}, "mean_basin_volumes_Å3": {"Ti": 11.9, "Ag": 19.5, "Ga": 17.3}}, "structure": {"cell": {"a": 4.319, "b": 5.907, "c": 7.475}, "sites": [["Ti", "4d", 0, 0.2464, 0], ["Ag", "2a", 0, 0, 0.3347], ["Ga", "2a", 0, 0, 0.6689], ["Ga", "2b", 0, 0.5, 0.3319], ["Ga", "2b", 0, 0.5, 0.6643]], "relaxed_in": "r²SCAN", "starting_structure": "a guess, made by putting other elements into a known structure and scaling its cell"}, "ground_state": {"method": "r²SCAN", "program": "our DFT code", "energy_above_hull_meV_per_atom": 124, "magnetic_order": "none"}, "notes_on_the_results": {"notes": ["The remaining notes are on the crystal's structure and ground state.", "The crystal's relaxation began in space group Cm with 6 atoms in the primitive cell, and ended within 0.03 Å of the higher symmetry of space group Imm2."]}, "run_times": {"this_property": ["Our DFT code, r²SCAN single point with Bader charges (6 atoms, 972 k-points): 59 s on 4 vCPUs (AMD EPYC)."]}}